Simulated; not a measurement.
{"material": "I4/mmm OsAl₂(001) on Fd-3m MgRh₂O₄(100)", "family": "junctions of semiconductors and insulators", "design": {"substrate": "MgRh2O4", "film": "OsAl2", "fit": 1}, "method": "One abrupt interface between two stoichiometric slabs in vacuum, at 0 K, with the film strained to the substrate. Indices are on the axes of each space group's standard setting. Each crystal was relaxed beforehand in r²SCAN+rVV10 in VASP. The learned potential PET-MAD ranked its faces and endings, and with D3 chose the arrangement, and but for magnetic metals and some other magnets set the film's thinning and inner displacements and each slab's far face, which DFT holds as they are. r²SCAN+rVV10 in our DFT code (PAW, 480 eV, dipole correction) relaxed up to 6 Å on each side of the interface, and the same atoms of each slab alone, for up to three pairs of endings. The values are those of the pair with the highest work of separation less the cost of its two cuts, which is the potential's less what the bare slabs gain in DFT. Band edges are those of the unstrained bulk crystals in HSE06, plus any spin–orbit shift from r²SCAN in VASP, lined up by the atoms' potentials in each slab's middle, and followed to the interface along any field there.", "check_against_measurements": {"summary": "The valence offsets were compared with published measurements on 103 pairs, whatever face was measured, and the conduction offsets on 40, many of them derived from measured gaps. They were 0.91 and 0.93 eV off (root mean square). Half of the valence offsets were within 0.38 eV, but 19 missed by over 1 eV, and the worst by 3.9 eV. Sorted afterwards, those with a face that is said to be made neutral by a partly filled plane, or with a warning of a field, did no better than predicting no change, and those with a gap of over 6 eV were about 1.2 eV off. The work and the dipole are unchecked. About a fifth of the library was added after this comparison: most of its magnets, ordered alloys and semimetals, every crystal of over 24 atoms, and those with Pr, Nd or a noble gas.", "properties": {"valence offset": {"bar": "missed, with a mean error in a change of 0.92 eV, against a bar of 0.35 and 1.76 for predicting no change", "least_change_taken_as_resolved": "0.95 eV"}, "conduction offset": {"bar": "missed, with a mean error in a change of 0.70 eV, against a bar of 0.35 and 1.42 for predicting no change", "least_change_taken_as_resolved": "0.95 eV"}}}, "known_limit": "Our DFT code often warns that a k-mesh, which is shifted off Γ, lacks the crystal's symmetry. For 107 bulk crystals with that warning, the HSE06 gaps were within 0.1 eV of VASP's. Its effect on the slabs is untested.", "warnings": ["Nothing tests how far the two crystals would react in time, or whether this interface could be grown. Other faces, endings or oxygen contents can give very different values."], "caution": "Some of these results are doubtful; see the notes after them.", "substrate": {"formula": "MgRh2O4", "space_group": "Fd-3m", "lattice_lengths_A": [8.526, 8.526, 8.526], "face": "(100)", "cells_in_the_ending": 1, "outer_planes_before_relaxing": "RhO₂, Mg at 1.1 Å, Rh₂O₄ at 2.2 Å (the cut goes through a plane of Rh₂O₄, and leaves it partly filled, with RhO₂)", "on_the_relaxed_bare_face": "each element's outermost atom lies at a depth of 0.0 Å for O, 0.3 Å for Rh and 1.4 Å for Mg", "hse06_gap_eV": 3.12, "r2scan_rvv10_gap_without_spin_orbit_coupling_eV": 1.57, "spin_orbit_coupling_included": true, "bare_ionisation_energy_eV": 6.65, "bare_electron_affinity_eV": 3.53}, "film": {"formula": "OsAl2", "space_group": "I4/mmm", "lattice_lengths_A": [3.149, 3.149, 8.285], "face": "(001)", "cells_in_the_ending": 1, "outer_planes_before_relaxing": "Al, Os at 1.3 Å, Al at 2.7 Å", "on_the_relaxed_bare_face": "each element's outermost atom lies at a depth of 0.0 Å for Al and 1.4 Å for Os", "note": "The lattice lengths are the unstrained crystal's, and the bare levels the strained film's.", "hse06_gap_eV": 1.03, "r2scan_rvv10_gap_without_spin_orbit_coupling_eV": 0.5, "spin_orbit_coupling_included": true, "bare_ionisation_energy_eV": 3.93, "bare_electron_affinity_eV": 2.89}, "fit": "4 cells of OsAl₂(001) on 1 of MgRh₂O₄(100), with [100] along [011], in 36.3 Å² and 149 atoms; the film is strained by −4.3% and −4.3% in the plane and +4.7% along its normal", "values": {"valence_offset_eV": 0.98, "conduction_offset_eV": -1.1, "work_of_separation_J_per_m2": 4.34, "shortest_distance_across_A": 1.7, "interface_dipole_eV": -1.74, "alignment": "straddling (type I), with the lower conduction edge in OsAl₂ and the higher valence edge in OsAl₂"}, "standard_errors": {"work_of_separation_J_per_m2": 0.11, "valence_offset_eV": 0.14, "conduction_offset_eV": 0.14, "interface_dipole_eV": 0.15, "shortest_distance_across_A": 0.01}, "definitions": {"valence_offset_eV": "The film's valence edge less the substrate's.", "conduction_offset_eV": "The film's conduction edge less the substrate's.", "work_of_separation_J_per_m2": "The energy to part the interface into two relaxed slabs, with the film still strained.", "shortest_distance_across_A": "The shortest distance between an atom of the substrate and one of the film.", "interface_dipole_eV": "How far joining raises the film's levels against the substrate's, from where a common vacuum level puts them.", "standard_errors": "Rough allowances for tied endings, a field in a slab, charge in r²SCAN's bands or a semimetal's gap on the k-mesh. They aren't statistical, and leave out the method's own error."}, "search": ["the learned potential PET-MAD, with D3's dispersion, relaxed 32 placings of 2 pairs of endings, and has a work of separation of 4.20 J/m² for this one", "MgRh₂O₄ ends, before relaxing and in one cell of its face, in RhO₂, Mg at 1.1 Å, Rh₂O₄ at 2.2 Å (the cut goes through a plane of Rh₂O₄, and leaves it partly filled, with RhO₂)", "OsAl₂ ends, before relaxing and in one cell of its face, in Al, Os at 1.3 Å, Al at 2.7 Å"], "other_endings": ["in the same DFT with MgRh₂O₄ ending in another arrangement of the same planes, which ranks 0.33 J/m² behind: valence offset +1.23 eV, conduction offset −0.85 eV, dipole −1.47 eV and work of separation 4.11 J/m², with a bare ionisation energy of 6.63 eV for MgRh₂O₄ and Al–O nearest across (its joined cell's furthest atom, of O, moved 0.25 Å; less sure, for a field in a slab, next to no gap in the joined cell and states deep in a bare slab's gap)", "another pair of endings ties with the first, in this ranking or in the potential's alone, so its values could have come first"], "bonding": "shortest distance across 1.70 Å (Al–O, the film's atom first); contacts within 1.17 times their covalent radii and 0.7 Å of both atoms' shortest: Al–O 5.5 per nm² at 1.70 Å, Al–Rh 5.5 per nm² at 2.42 Å, Os–Rh 2.8 per nm² at 3.00 Å", "structure": {"cell_A": [[6.029, 0.0, 0.0], [0.0, 6.029, 0.0], [0.0, 0.0, 64.0]], "symbols": "O O Rh Mg O O Rh Rh O O Mg O O Rh Rh O O Mg O O Rh Rh O O Mg O O Rh Rh O O Mg O O Rh Rh O O Mg O O Rh Rh O O Mg O O Rh Rh O O Mg O O Rh Rh O O Mg O O Rh Rh O O Mg O O Rh Rh O O Mg Rh O O Al Os Al Al Os Al Al Os Al Al Os Al Al Os Al Al Os Al Al Os Al Al Os Al Al Os Al Al Os Al Al Os Al Al Os Al Al Os Al Al Os Al Al Os Al Al Os Al Al Os Al Al Os Al Al Os Al Al Os Al Al Os Al Al Os Al Al Os Al Al Os Al", "substrate_atoms": 77, "positions_from_the_learned_potential_A": [[1.21, 0.34, 7.23], [4.46, 1.8, 7.9], [2.66, 1.12, 7.94], [5.79, 0.16, 8.52], [3.09, 4.24, 9.63], [3.02, 1.56, 9.84], [1.59, 2.94, 9.69], [4.56, 2.85, 9.65], [0.09, 1.56, 9.85], [0.01, 4.35, 9.64], [3.0, 5.82, 10.76], [4.66, 3.06, 11.71], [1.38, 3.05, 11.73], [0.0, 4.54, 11.76], [0.02, 1.52, 11.83], [1.39, 0.0, 11.91], [4.65, 0.01, 11.89], [3.03, 3.01, 12.86], [0.0, 1.39, 13.86], [0.0, 4.64, 13.86], [4.52, -0.0, 13.94], [1.51, -0.0, 13.94], [3.01, 4.64, 14.02], [3.01, 1.39, 14.02], [-0.0, 3.01, 15.0], [1.62, -0.0, 15.99], [4.41, -0.0, 15.99], [3.01, 1.51, 16.07], [3.01, 4.52, 16.07], [4.41, 3.01, 16.15], [1.62, 3.01, 16.15], [0.0, 0.0, 17.14], [3.01, 4.41, 18.12], [3.01, 1.62, 18.12], [1.51, 3.01, 18.2], [4.52, 3.01, 18.2], [6.03, 1.62, 18.28], [6.03, 4.41, 18.28], [3.01, 6.03, 19.27], [4.64, 3.01, 20.25], [1.39, 3.01, 20.25], [-0.0, 4.52, 20.33], [-0.0, 1.51, 20.33], [1.39, 6.03, 20.41], [4.64, -0.0, 20.41], [3.01, 3.01, 21.4], [0.0, 1.39, 22.38], [0.0, 4.64, 22.38], [4.52, -0.0, 22.46], [1.51, 6.03, 22.46], [3.01, 4.64, 22.55], [3.01, 1.39, 22.55], [-0.0, 3.01, 23.53], [1.62, 6.03, 24.51], [4.41, 6.03, 24.51], [3.01, 1.51, 24.6], [3.01, 4.52, 24.6], [4.41, 3.01, 24.68], [1.62, 3.01, 24.68], [6.03, 6.03, 25.69], [3.02, 4.4, 26.65], [3.02, 1.62, 26.65], [1.51, 3.01, 26.72], [4.54, 3.01, 26.73], [0.01, 1.65, 26.78], [0.01, 4.37, 26.79], [3.12, 6.03, 27.84], [4.74, 3.01, 28.76], [1.38, 3.01, 28.72], [0.05, 4.56, 28.87], [0.05, 1.47, 28.87], [1.37, 6.03, 28.76], [4.8, 6.02, 28.75], [3.04, 3.0, 29.67], [1.38, 6.02, 30.75], [2.96, 4.6, 30.67], [2.96, 1.41, 30.67], [1.65, 6.02, 56.77], [3.15, 4.52, 55.37], [1.64, 6.02, 54.03], [3.15, 4.51, 52.43], [1.64, 6.02, 51.08], [3.14, 4.51, 49.7], [1.64, 6.02, 48.12], [3.14, 4.51, 46.74], [1.64, 6.02, 45.36], [3.14, 4.51, 43.78], [1.64, 6.02, 42.4], [3.14, 4.51, 41.02], [1.64, 6.02, 39.45], [3.14, 4.51, 38.07], [1.64, 6.02, 36.7], [3.13, 4.52, 35.1], [1.62, 6.02, 33.76], [3.17, 4.52, 32.36], [4.66, 6.02, 56.77], [0.14, 4.52, 55.37], [4.66, 6.02, 54.03], [0.13, 4.51, 52.43], [4.65, 6.02, 51.08], [0.13, 4.51, 49.7], [4.65, 6.02, 48.12], [0.13, 4.51, 46.74], [4.65, 6.02, 45.36], [0.13, 4.51, 43.78], [4.65, 6.02, 42.4], [0.13, 4.51, 41.02], [4.65, 6.02, 39.45], [0.13, 4.51, 38.07], [4.65, 6.02, 36.69], [0.14, 4.52, 35.1], [4.66, 6.02, 33.85], [0.11, 4.53, 32.24], [1.65, 3.01, 56.77], [3.15, 1.5, 55.37], [1.64, 3.01, 54.03], [3.15, 1.5, 52.43], [1.64, 3.01, 51.08], [3.14, 1.5, 49.7], [1.64, 3.01, 48.12], [3.14, 1.5, 46.74], [1.64, 3.01, 45.36], [3.14, 1.5, 43.78], [1.64, 3.01, 42.4], [3.14, 1.5, 41.02], [1.64, 3.01, 39.45], [3.14, 1.5, 38.07], [1.64, 3.01, 36.69], [3.14, 1.5, 35.1], [1.63, 3.01, 33.84], [3.17, 1.49, 32.36], [4.66, 3.01, 56.77], [0.14, 1.5, 55.37], [4.66, 3.01, 54.03], [0.13, 1.5, 52.43], [4.65, 3.01, 51.08], [0.13, 1.5, 49.7], [4.65, 3.01, 48.12], [0.13, 1.5, 46.74], [4.65, 3.01, 45.36], [0.13, 1.5, 43.78], [4.65, 3.01, 42.4], [0.13, 1.5, 41.02], [4.65, 3.01, 39.45], [0.13, 1.5, 38.07], [4.65, 3.01, 36.69], [0.14, 1.49, 35.1], [4.67, 3.01, 33.78], [0.1, 1.48, 32.24]], "relaxed_positions_A": [[1.21, 0.34, 7.23], [4.46, 1.8, 7.9], [2.66, 1.12, 7.94], [5.79, 0.16, 8.52], [3.09, 4.24, 9.63], [3.02, 1.56, 9.84], [1.59, 2.94, 9.69], [4.56, 2.85, 9.65], [0.09, 1.56, 9.85], [0.01, 4.35, 9.64], [3.0, 5.82, 10.76], [4.66, 3.06, 11.71], [1.38, 3.05, 11.73], [0.0, 4.54, 11.76], [0.02, 1.52, 11.83], [1.39, 0.0, 11.91], [4.65, 0.01, 11.89], [3.03, 3.01, 12.86], [0.0, 1.39, 13.86], [0.0, 4.64, 13.86], [4.52, 0.0, 13.94], [1.51, 0.0, 13.94], [3.01, 4.64, 14.02], [3.01, 1.39, 14.02], [0.0, 3.01, 15.0], [1.62, 0.0, 15.99], [4.41, 0.0, 15.99], [3.01, 1.51, 16.07], [3.01, 4.52, 16.07], [4.41, 3.01, 16.15], [1.62, 3.01, 16.15], [0.0, 0.0, 17.14], [3.01, 4.41, 18.12], [3.01, 1.62, 18.12], [1.51, 3.01, 18.2], [4.52, 3.01, 18.2], [6.03, 1.62, 18.28], [6.03, 4.41, 18.28], [3.01, 6.03, 19.27], [4.64, 3.01, 20.25], [1.39, 3.01, 20.25], [0.0, 4.52, 20.33], [0.0, 1.51, 20.33], [1.39, 6.03, 20.41], [4.64, 0.0, 20.41], [3.01, 3.01, 21.4], [0.0, 1.39, 22.38], [0.0, 4.64, 22.38], [4.52, 0.0, 22.46], [1.51, 6.03, 22.46], [3.01, 4.64, 22.55], [3.01, 1.39, 22.55], [0.0, 3.01, 23.53], [1.62, 6.03, 24.51], [4.41, 6.03, 24.51], [3.01, 1.51, 24.6], [3.01, 4.52, 24.6], [4.41, 3.01, 24.68], [1.62, 3.01, 24.68], [6.03, 6.03, 25.68], [3.01, 4.4, 26.65], [3.01, 1.62, 26.65], [1.5, 3.01, 26.72], [4.53, 3.01, 26.74], [-0.01, 1.65, 26.79], [-0.01, 4.38, 26.79], [3.11, 6.03, 27.82], [4.72, 3.01, 28.77], [1.36, 3.01, 28.73], [0.04, 4.56, 28.9], [0.04, 1.46, 28.9], [1.37, 6.03, 28.79], [4.8, 6.03, 28.79], [3.03, 3.01, 29.67], [1.38, 6.03, 30.76], [2.97, 4.62, 30.66], [2.97, 1.4, 30.66], [1.65, 6.03, 56.71], [3.16, 4.52, 55.31], [1.65, 6.03, 53.97], [3.15, 4.52, 52.37], [1.64, 6.02, 51.01], [3.15, 4.52, 49.64], [1.64, 6.02, 48.06], [3.15, 4.52, 46.68], [1.64, 6.02, 45.3], [3.15, 4.52, 43.72], [1.64, 6.02, 42.34], [3.15, 4.52, 40.96], [1.64, 6.02, 39.39], [3.15, 4.52, 38.01], [1.64, 6.02, 36.62], [3.14, 4.51, 35.05], [1.63, 6.02, 33.76], [3.15, 4.53, 32.35], [4.67, 6.03, 56.71], [0.14, 4.52, 55.31], [4.66, 6.03, 53.97], [0.14, 4.52, 52.37], [4.66, 6.02, 51.01], [0.14, 4.52, 49.64], [4.66, 6.02, 48.06], [0.14, 4.52, 46.68], [4.66, 6.02, 45.3], [0.14, 4.52, 43.72], [4.66, 6.02, 42.34], [0.14, 4.52, 40.96], [4.66, 6.02, 39.39], [0.14, 4.52, 38.01], [4.66, 6.02, 36.62], [0.14, 4.51, 35.05], [4.67, 6.02, 33.81], [0.11, 4.52, 32.18], [1.65, 3.01, 56.71], [3.16, 1.51, 55.31], [1.65, 3.01, 53.97], [3.15, 1.5, 52.37], [1.64, 3.01, 51.01], [3.15, 1.5, 49.64], [1.64, 3.01, 48.06], [3.15, 1.5, 46.68], [1.64, 3.01, 45.3], [3.15, 1.5, 43.72], [1.64, 3.01, 42.34], [3.15, 1.5, 40.96], [1.64, 3.01, 39.39], [3.15, 1.5, 38.01], [1.64, 3.01, 36.63], [3.14, 1.51, 35.05], [1.62, 3.01, 33.79], [3.15, 1.49, 32.35], [4.67, 3.01, 56.71], [0.14, 1.51, 55.31], [4.66, 3.01, 53.97], [0.14, 1.5, 52.37], [4.66, 3.01, 51.01], [0.14, 1.5, 49.64], [4.66, 3.01, 48.06], [0.14, 1.5, 46.68], [4.66, 3.01, 45.3], [0.14, 1.5, 43.72], [4.66, 3.01, 42.34], [0.14, 1.5, 40.96], [4.66, 3.01, 39.39], [0.14, 1.5, 38.01], [4.66, 3.01, 36.64], [0.14, 1.51, 35.05], [4.67, 3.01, 33.71], [0.11, 1.5, 32.18]], "largest_force_eV_per_A": 0.033}, "notes_on_the_results": {"warnings": ["The slab of MgRh₂O₄ carries a field, by which its levels are put 0.20 eV higher at the interface than in its middle. The values are less sure for that.", "Alone, the slab of MgRh₂O₄ has states deep in its gap, as a face that isn't fully reconstructed does. Its bare levels, the dipole and the work may therefore be far from a real surface's, and so may the line-up where the crystals hardly bond.", "The slab of OsAl₂ carries a field, by which its levels are put 0.44 eV higher at the interface than in its middle. The values are less sure for that.", "In the slab of OsAl₂, the elements' potentials have shifted from the bulk's by amounts that differ by 0.27 eV, and their mean places its edges.", "Alone, the slab of OsAl₂ has states deep in its gap, as a face that isn't fully reconstructed does. Its bare levels, the dipole and the work may therefore be far from a real surface's, and so may the line-up where the crystals hardly bond.", "The joined cell has next to no gap in r²SCAN, so the offsets depend on how the states there are filled.", "Alone, the slab of MgRh₂O₄ has rearranged, moving an atom of O by 2.7 Å. Its bare levels are that slab's, and the work is measured against it."]}, "run_times": ["structure search with the learned potential PET-MAD and D3 (149 atoms): 312 s on 16 vCPUs (Intel Xeon).", "r²SCAN+rVV10 potentials and edges of a bulk crystal in our DFT code, 2 runs (3 to 14 atoms): 3 to 6 s each on 16 vCPUs (AMD EPYC).", "HSE06 band edges of a bulk crystal in our DFT code, 2 runs (3 to 14 atoms): 5 to 12 s each on 16 vCPUs (AMD EPYC).", "r²SCAN+rVV10 relaxation of a slab in our DFT code, 5 runs (72 to 149 atoms): 152 to 1,427 s each on 16 vCPUs (Intel Xeon).", "r²SCAN+rVV10 single point of a slab in our DFT code, 5 runs (72 to 149 atoms): 60 to 494 s each on 16 vCPUs (Intel Xeon)."]}